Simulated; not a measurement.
{"subject": "Diffusion of the W vacancy along the (103)[010] symmetric tilt boundary of WSi2 (C11b)", "series": ["Vacancies, alone or with a guest, diffusing along the (103)[010] symmetric tilt boundary of WSi2 (C11b), in which the moving element changes", "Diffusion of the W vacancy along grain boundaries of WSi2 (C11b), in which the boundary changes"], "method": "Plane-wave PAW r²SCAN, at a cutoff of 330 eV, with no spin–orbit coupling, zero-point energy, tunnelling or entropy. The periodic cell has 210 sites and one defect, 10.1 Å from its images. Its size is fixed, as are the atoms at its second boundary, 14.2 Å away. The perfect crystal's cell has 81 sites, and meshes that are about as dense. The perfect crystal's lowest form was also relaxed in r²SCAN in a cell of 432 sites. That changes its lowest energy by -0.06 eV in r²SCAN, -0.06 eV in PBEsol and -0.07 eV in RPBE, and the segregation energies count from there. The perfect crystal's barriers are still the smaller cell's. A learned potential proposed the defect's forms and the hops between them, some of several atoms at once, within about 4.5 Å of the boundary. An optimiser of ours then relaxed on r²SCAN's forces the forms that might be lowest, and the forms and saddles of the lowest routes, aiming at 0.03 eV/Å, on 4 k-points and with a Gaussian smearing of 0.25 eV. Those runs had no spin. For some lesser hop it found only a path that stays under the route's top, and no saddle. Hops in which atoms pass from site to site in a ring round the cell, or that take an antisite about half its width from the rest of the defect, were left out. Each relaxed hop was traced from end to end, in steps that move no atom by more than about 1 Å, so a short one may have no points but its ends and its top. No frequencies were calculated. Each energy is a single point on 19 k-points, with a search for lower electronic states, extrapolated from a smearing of 0.15 eV. There the program solves a few k-points and interpolates to the rest, and the search's trials take a coarser mesh. The other methods are such single points on r²SCAN's deciding structures, on 19 k-points, scaled to their own volume of WSi2: PBEsol (330 eV, lengths × 0.9988) and RPBE (330 eV, lengths × 1.011). Lengths, charges and moments are r²SCAN's. A route is a chain of hops that carries the defect on without end, at least partly along the named direction, and its migration barrier is its highest point over that defect's lowest form. Either element could hop into the vacancy, making antisites near it (up to three in the search's starts), so the defect is any such group that lacks one W atom, and it travels whole. Routes that need a second vacancy are left out. The clean boundary has the crystal's composition, and a strongly bound defect may mean that a real one doesn't. Each migration barrier counts from the lowest state in its own cell, so where the boundary binds the mover it can have a higher one than the crystal and still carry more.", "known_errors": "In random cases without a gap, a second search, twice as hard and on another potential, changed the easiest direction's value by 0.03 eV on average (2% of the mean value), and by over 0.1 eV in 4 of 32, and the other direction's by 0.02 eV on average (1% of the mean value), and by over 0.1 eV in 3 of 32. In tests, mostly of metals' grain boundaries, a new search in a cell of about twice the area changed the easiest direction's value by 0.15 eV on average (8% of the mean value), and by over 0.1 eV in 7 of 12, and the other direction's by 0.13 eV on average (6% of the mean value), and by over 0.1 eV in 3 of 11. One ordered boundary or interface at 0 K isn't a real one, which is more disordered and has many routes. In MoSi2 and WSi2 a defect's energy can converge slowly with the cell's size. So a weak binding's sign may differ at a lower coverage. ", "lab_check": "Too few measurements could be compared to pass or fail our migration barriers in conducting compounds. The mean error of r²SCAN was 1.56 eV for 3 loosely measured activation energies of guests in films of TiN (205% of their size, with all of ours too high). Such measurements disagree widely, and a film may have open gaps between its grains.", "clean_boundary": {"method": "r²SCAN", "crystal": "C11b", "disorientation_deg": 78.16, "energy_J_m2": 0.89, "excess_volume_A": 0.03, "work_of_separation_J_m2": 4.23, "roomiest_hole_radius_A": 1.75, "roomiest_hole_radius_in_the_bulk_A": 1.74, "repeat_in_coincidence_cells": 1, "found_by": "A search of 1,704 trials on interatomic potentials, ranked by the learned PET-MAD, varied the grains' slide, the boundary's number of atoms and its repeat, at the crystal's composition. r²SCAN relaxed the lowest candidates, and this is the lowest of those that ended soundly, or the simplest that ties with it."}, "in_the_perfect_crystal": [{"defect": "the W vacancy", "searched": {"PET-MAD": {"starts": 283, "forms": 233, "paths": 196}, "r²SCAN": {"forms": 7, "paths": 3, "further_tops_looked_at": 10}}, "forms": [{"form": "A", "emptiest_W_site_before_it_was_emptied": {"neighbours_A": {"Si": [2.61, 2.61, 2.61, 2.61, 2.61, 2.61, 2.61, 2.61, 2.61, 2.61], "W": [3.21, 3.21, 3.21, 3.21]}, "next_atom_beyond_those_A": 4.14, "Voronoi_volume_A3": 13.4}, "nearest_atom_to_that_site_now_A": 2.55, "over_the_lowest_form_eV": {"r²SCAN": 0.0}}, {"form": "B", "antisites": ["Si on W, 2.6 Å from the empty site"], "element_of_the_empty_site": "Si", "emptiest_Si_site_before_it_was_emptied": {"neighbours_A": {"Si": [2.58, 2.63, 2.63, 2.63, 2.63, 3.21, 3.21, 3.21, 3.21], "W": [2.61, 2.61, 2.61, 2.61, 2.61]}, "next_atom_beyond_those_A": 4.12, "Voronoi_volume_A3": 13.4}, "nearest_atom_to_that_site_now_A": 2.41, "over_the_lowest_form_eV": {"r²SCAN": 2.92}}, {"form": "C", "antisites": ["Si on W, 5.2 Å from the empty site"], "element_of_the_empty_site": "Si", "emptiest_Si_site_before_it_was_emptied": {"neighbours_A": {"Si": [2.58, 2.63, 2.63, 2.63, 2.63, 3.21, 3.21, 3.21, 3.21], "W": [2.61, 2.61, 2.61, 2.61, 2.61]}, "next_atom_beyond_those_A": 4.12, "Voronoi_volume_A3": 13.4}, "nearest_atom_to_that_site_now_A": 2.02, "over_the_lowest_form_eV": {"r²SCAN": 3.1}}, {"form": "D", "antisites": ["Si on W, 4.1 Å from the empty site"], "element_of_the_empty_site": "Si", "emptiest_Si_site_before_it_was_emptied": {"neighbours_A": {"Si": [2.58, 2.63, 2.63, 2.63, 2.63, 3.21, 3.21, 3.21, 3.21], "W": [2.61, 2.61, 2.61, 2.61, 2.61]}, "next_atom_beyond_those_A": 4.12, "Voronoi_volume_A3": 13.4}, "nearest_atom_to_that_site_now_A": 2.42, "over_the_lowest_form_eV": {"r²SCAN": 3.26}}, {"form": "E", "antisites": ["Si on W, 5.2 Å from the empty site"], "element_of_the_empty_site": "Si", "emptiest_Si_site_before_it_was_emptied": {"neighbours_A": {"Si": [2.58, 2.63, 2.63, 2.63, 2.63, 3.21, 3.21, 3.21, 3.21], "W": [2.61, 2.61, 2.61, 2.61, 2.61]}, "next_atom_beyond_those_A": 4.12, "Voronoi_volume_A3": 13.4}, "nearest_atom_to_that_site_now_A": 2.45, "over_the_lowest_form_eV": {"r²SCAN": 3.31}}, {"form": "F", "antisites": ["Si on W, 5.2 Å from the empty site"], "element_of_the_empty_site": "Si", "emptiest_Si_site_before_it_was_emptied": {"neighbours_A": {"Si": [2.58, 2.63, 2.63, 2.63, 2.63, 3.21, 3.21, 3.21, 3.21], "W": [2.61, 2.61, 2.61, 2.61, 2.61]}, "next_atom_beyond_those_A": 4.12, "Voronoi_volume_A3": 13.4}, "nearest_atom_to_that_site_now_A": 2.3, "over_the_lowest_form_eV": {"r²SCAN": 3.58}}, {"form": "G", "antisites": ["Si on W, 3.2 Å from the empty site"], "atoms_between_sites": ["W"], "element_of_the_empty_site": "W", "emptiest_W_site_before_it_was_emptied": {"neighbours_A": {"Si": [2.61, 2.61, 2.61, 2.61, 2.61, 2.61, 2.61, 2.61, 2.61, 2.61], "W": [3.21, 3.21, 3.21, 3.21]}, "next_atom_beyond_those_A": 4.14, "Voronoi_volume_A3": 13.4}, "nearest_atom_to_that_site_now_A": 2.01, "over_the_lowest_form_eV": {"r²SCAN": 5.17}}], "main_hops": [{"hop": 1, "between_forms": ["G", "G"], "atoms_that_move_A": [["Si", 2.16], ["Si", 2.16]], "Si_at_the_top": {"neighbours_A": {"Si": [2.35, 2.41, 2.47, 2.57, 2.81, 2.95], "W": [2.42, 2.58]}, "next_atom_beyond_those_A": 3.16, "Voronoi_volume_A3": 14.8, "Bader_charge_e": 0.05}, "top_over_its_two_ends_eV": {"r²SCAN": [0.4, 0.4]}, "top_over_the_lowest_form_eV": {"r²SCAN": 5.58}}, {"hop": 2, "between_forms": ["G", "C"], "atoms_that_move_A": [["W", 1.97], ["Si", 1.88], ["Si", 1.15]], "W_at_the_top": {"neighbours_A": {"Si": [2.36, 2.44, 2.5, 2.55, 2.59]}, "next_atom_beyond_those_A": 2.88, "Voronoi_volume_A3": 16.5, "Bader_charge_e": 0.17}, "top_over_its_two_ends_eV": {"r²SCAN": [1.23, 3.3]}, "top_over_the_lowest_form_eV": {"r²SCAN": 6.4}}], "lowest_route_in_any_direction": {"hops_in_a_repeat": 5, "repeat_A": 3.21, "highest_hop": 2, "migration_barrier_eV": {"r²SCAN": 6.4, "PBEsol": 6.02, "RPBE": 5.74}}}], "at_the_boundary": [{"defect": "the W vacancy", "searched": {"PET-MAD": {"starts": 786, "forms": 261, "paths": 822}, "r²SCAN": {"forms": 22, "paths": 10, "further_tops_looked_at": 23}}, "forms": [{"form": "A", "emptiest_W_site_before_it_was_emptied": {"height_A": 2.04, "neighbours_A": {"Si": [2.61, 2.61, 2.61, 2.61, 2.61, 2.61, 2.61, 2.63, 2.64, 2.64], "W": [3.2, 3.21, 3.21, 3.22]}, "next_atom_beyond_those_A": 4.08, "Voronoi_volume_A3": 13.5}, "nearest_atom_to_that_site_now_A": 2.49, "over_the_lowest_form_eV": {"r²SCAN": 0.0}}, {"form": "B", "emptiest_W_site_before_it_was_emptied": {"height_A": 4.05, "neighbours_A": {"Si": [2.61, 2.61, 2.61, 2.61, 2.61, 2.61, 2.61, 2.62, 2.62, 2.62], "W": [3.2, 3.21, 3.21, 3.21]}, "next_atom_beyond_those_A": 4.13, "Voronoi_volume_A3": 13.4}, "nearest_atom_to_that_site_now_A": 2.53, "over_the_lowest_form_eV": {"r²SCAN": 0.94}}, {"form": "C", "emptiest_W_site_before_it_was_emptied": {"height_A": 0.0, "neighbours_A": {"Si": [2.58, 2.58, 2.6, 2.6, 2.62, 2.62, 2.62, 2.62, 2.62, 2.62], "W": [3.21, 3.21, 3.22, 3.22]}, "next_atom_beyond_those_A": 4.14, "Voronoi_volume_A3": 13.3}, "nearest_atom_to_that_site_now_A": 2.35, "over_the_lowest_form_eV": {"r²SCAN": 1.06}}, {"form": "D", "antisites": ["Si on W, 5.3 Å from the empty site"], "element_of_the_empty_site": "Si", "emptiest_Si_site_before_it_was_emptied": {"height_A": 0.0, "neighbours_A": {"Si": [2.58, 2.58, 2.67, 2.67, 3.21, 3.21, 3.24, 3.24], "W": [2.58, 2.58, 2.64, 2.64, 2.64, 2.64]}, "next_atom_beyond_those_A": 4.07, "Voronoi_volume_A3": 13.5}, "nearest_atom_to_that_site_now_A": 2.42, "over_the_lowest_form_eV": {"r²SCAN": 1.79}}, {"form": "E", "antisites": ["Si on W, 2.6 Å from the empty site"], "element_of_the_empty_site": "Si", "emptiest_Si_site_before_it_was_emptied": {"height_A": 0.0, "neighbours_A": {"W": [2.6, 2.6, 2.63, 2.63], "Si": [2.62, 2.62, 2.62, 2.62, 2.67, 2.67, 3.2, 3.2, 3.21, 3.21]}, "next_atom_beyond_those_A": 4.07, "Voronoi_volume_A3": 13.6}, "nearest_atom_to_that_site_now_A": 2.46, "over_the_lowest_form_eV": {"r²SCAN": 2.33}}, {"form": "F", "antisites": ["Si on W, 5.2 Å from the empty site"], "element_of_the_empty_site": "Si", "emptiest_Si_site_before_it_was_emptied": {"height_A": 2.03, "neighbours_A": {"Si": [2.58, 2.62, 2.62, 2.63, 2.63, 3.2, 3.21, 3.21, 3.21], "W": [2.61, 2.61, 2.61, 2.62, 2.62]}, "next_atom_beyond_those_A": 4.06, "Voronoi_volume_A3": 13.5}, "nearest_atom_to_that_site_now_A": 2.08, "over_the_lowest_form_eV": {"r²SCAN": 2.43}}, {"form": "G", "antisites": ["Si on W, 4.8 Å from the empty site"], "element_of_the_empty_site": "Si", "emptiest_Si_site_before_it_was_emptied": {"height_A": 2.03, "neighbours_A": {"Si": [2.58, 2.62, 2.62, 2.63, 2.63, 3.2, 3.21, 3.21, 3.21], "W": [2.61, 2.61, 2.61, 2.62, 2.62]}, "next_atom_beyond_those_A": 4.06, "Voronoi_volume_A3": 13.5}, "nearest_atom_to_that_site_now_A": 2.28, "over_the_lowest_form_eV": {"r²SCAN": 2.84}}, {"form": "H", "antisites": ["Si on W, 3.2 Å from the empty site"], "atoms_between_sites": ["W"], "element_of_the_empty_site": "W", "emptiest_W_site_before_it_was_emptied": {"height_A": 2.04, "neighbours_A": {"Si": [2.61, 2.61, 2.61, 2.61, 2.61, 2.61, 2.61, 2.63, 2.64, 2.64], "W": [3.2, 3.21, 3.21, 3.22]}, "next_atom_beyond_those_A": 4.08, "Voronoi_volume_A3": 13.5}, "nearest_atom_to_that_site_now_A": 2.02, "over_the_lowest_form_eV": {"r²SCAN": 2.88}}, {"form": "I", "antisites": ["Si on W, 2.6 Å from the empty site", "Si on W, 2.6 Å from the empty site"], "atoms_between_sites": ["W"], "element_of_the_empty_site": "Si", "emptiest_Si_site_before_it_was_emptied": {"height_A": 2.03, "neighbours_A": {"Si": [2.58, 2.62, 2.62, 2.63, 2.63, 3.2, 3.21, 3.21, 3.21], "W": [2.61, 2.61, 2.61, 2.62, 2.62]}, "next_atom_beyond_those_A": 4.06, "Voronoi_volume_A3": 13.5}, "nearest_atom_to_that_site_now_A": 2.33, "over_the_lowest_form_eV": {"r²SCAN": 3.13}}, {"form": "J", "antisites": ["Si on W, 2.6 Å from the empty site"], "element_of_the_empty_site": "Si", "emptiest_Si_site_before_it_was_emptied": {"height_A": 2.03, "neighbours_A": {"Si": [2.58, 2.62, 2.62, 2.63, 2.63, 3.2, 3.21, 3.21, 3.21], "W": [2.61, 2.61, 2.61, 2.62, 2.62]}, "next_atom_beyond_those_A": 4.06, "Voronoi_volume_A3": 13.5}, "nearest_atom_to_that_site_now_A": 2.39, "over_the_lowest_form_eV": {"r²SCAN": 3.27}}, {"form": "K", "antisites": ["Si on W, 4.5 Å from the empty site"], "atoms_between_sites": ["W"], "element_of_the_empty_site": "W", "emptiest_W_site_before_it_was_emptied": {"height_A": 4.05, "neighbours_A": {"Si": [2.61, 2.61, 2.61, 2.61, 2.61, 2.61, 2.61, 2.62, 2.62, 2.62], "W": [3.2, 3.21, 3.21, 3.21]}, "next_atom_beyond_those_A": 4.13, "Voronoi_volume_A3": 13.4}, "nearest_atom_to_that_site_now_A": 2.13, "over_the_lowest_form_eV": {"r²SCAN": 4.86}}, {"form": "L", "antisites": ["Si on W, 2.6 Å from the empty site", "Si on W, 2.6 Å from the empty site"], "atoms_between_sites": ["W"], "element_of_the_empty_site": "Si", "emptiest_Si_site_before_it_was_emptied": {"height_A": 4.06, "neighbours_A": {"Si": [2.58, 2.62, 2.62, 2.63, 2.63, 3.21, 3.21, 3.21, 3.22], "W": [2.61, 2.61, 2.61, 2.61, 2.61]}, "next_atom_beyond_those_A": 4.11, "Voronoi_volume_A3": 13.4}, "nearest_atom_to_that_site_now_A": 1.8, "over_the_lowest_form_eV": {"r²SCAN": 5.45}}, {"form": "M", "antisites": ["Si on W, 4.5 Å from the empty site", "W on Si, 2.6 Å from the empty site"], "element_of_the_empty_site": "W", "emptiest_W_site_before_it_was_emptied": {"height_A": 2.04, "neighbours_A": {"Si": [2.61, 2.61, 2.61, 2.61, 2.61, 2.61, 2.61, 2.63, 2.64, 2.64], "W": [3.2, 3.21, 3.21, 3.22]}, "next_atom_beyond_those_A": 4.08, "Voronoi_volume_A3": 13.5}, "nearest_atom_to_that_site_now_A": 2.36, "over_the_lowest_form_eV": {"r²SCAN": 5.65}}], "main_hops": [{"hop": 1, "between_forms": ["I", "H"], "atoms_that_move_A": [["Si", 1.74]], "Si_at_the_top": {"height_A": 2.03, "neighbours_A": {"Si": [2.4, 2.4, 2.61, 2.65, 2.73, 2.81, 2.92, 3.09], "W": [2.5, 2.86, 3.0]}, "next_atom_beyond_those_A": 3.42, "Voronoi_volume_A3": 15.0, "Bader_charge_e": -0.02}, "top": "Its higher end, as no barrier was found between the two.", "top_over_its_two_ends_eV": {"r²SCAN": [0.0, 0.25]}, "top_over_the_lowest_form_eV": {"r²SCAN": 3.13}}, {"hop": 2, "between_forms": ["A", "G"], "atoms_that_move_A": [["Si", 2.28], ["Si", 2.26]], "Si_at_the_top": {"height_A": 1.71, "neighbours_A": {"Si": [2.34, 2.61, 2.68, 2.72, 2.76, 2.76, 2.8, 2.96, 3.13, 3.19], "W": [2.72, 2.79]}, "next_atom_beyond_those_A": 3.66, "Voronoi_volume_A3": 15.1, "Bader_charge_e": -0.04}, "top_over_its_two_ends_eV": {"r²SCAN": [3.37, 0.53]}, "top_over_the_lowest_form_eV": {"r²SCAN": 3.37}}, {"hop": 3, "between_forms": ["G", "H"], "atoms_that_move_A": [["Si", 3.27], ["Si", 2.27], ["W", 1.89]], "Si_at_the_top": {"height_A": 0.08, "neighbours_A": {"Si": [2.46, 2.53, 2.65, 2.68], "W": [2.49, 2.54, 2.56, 2.6, 2.63]}, "next_atom_beyond_those_A": 3.14, "Voronoi_volume_A3": 13.5, "Bader_charge_e": -0.09}, "top_over_its_two_ends_eV": {"r²SCAN": [1.68, 1.64]}, "top_over_the_lowest_form_eV": {"r²SCAN": 4.52}}, {"hop": 4, "between_forms": ["L", "K"], "atoms_that_move_A": [["Si", 2.12]], "Si_at_the_top": {"height_A": 4.23, "neighbours_A": {"Si": [2.26, 2.57, 2.78], "W": [2.37, 2.51, 2.68]}, "next_atom_beyond_those_A": 2.92, "Voronoi_volume_A3": 15.2, "Bader_charge_e": -0.14}, "top_over_its_two_ends_eV": {"r²SCAN": [0.44, 1.03]}, "top_over_the_lowest_form_eV": {"r²SCAN": 5.89}}, {"hop": 5, "between_forms": ["A", "B"], "atoms_that_move_A": [["W", 3.19]], "W_at_the_top": {"height_A": 2.72, "neighbours_A": {"Si": [2.33, 2.33, 2.44, 2.44, 2.64, 2.76]}, "next_atom_beyond_those_A": 3.24, "Voronoi_volume_A3": 17.1, "Bader_charge_e": -0.2}, "top_over_its_two_ends_eV": {"r²SCAN": [6.96, 6.02]}, "top_over_the_lowest_form_eV": {"r²SCAN": 6.96}}, {"hop": 6, "between_forms": ["M", "L"], "atoms_that_move_A": [["Si", 2.72]], "Si_at_the_top": {"height_A": 3.11, "neighbours_A": {"Si": [2.13, 2.28], "W": [2.34]}, "next_atom_beyond_those_A": 2.61, "Voronoi_volume_A3": 15.6}, "top_over_its_two_ends_eV": {"r²SCAN": [1.54, 1.74]}, "top_over_the_lowest_form_eV": {"r²SCAN": 7.19}}, {"hop": 7, "between_forms": ["J", "M"], "atoms_that_move_A": [["W", 2.41]], "W_at_the_top": {"height_A": 2.09, "neighbours_A": {"Si": [2.39, 2.45, 2.5, 2.65, 2.68, 2.74], "W": [2.56, 2.94]}, "next_atom_beyond_those_A": 3.42, "Voronoi_volume_A3": 16.1, "Bader_charge_e": 0.14}, "top_over_its_two_ends_eV": {"r²SCAN": [3.97, 1.59]}, "top_over_the_lowest_form_eV": {"r²SCAN": 7.24}}], "lowest_route_along_[010]": {"hops_in_a_repeat": 6, "repeat_A": {"[010]": 3.21, "[-301]": 0.0}, "highest_hop": 3, "migration_barrier_eV": {"r²SCAN": 4.52, "PBEsol": 4.31, "RPBE": 4.05}}, "lowest_route_along_[-301]": {"hops_in_a_repeat": 6, "repeat_A": {"[010]": 1.61, "[-301]": 6.2}, "highest_hop": 7, "migration_barrier_eV": {"r²SCAN": 7.24, "PBEsol": 6.87, "RPBE": 6.46}}}], "result": {"in the perfect crystal": {"migration_barrier_eV": {"r²SCAN": 6.4, "PBEsol": 6.02, "RPBE": 5.74}}, "along [010]": {"migration_barrier_eV": {"r²SCAN": 4.52, "PBEsol": 4.31, "RPBE": 4.05}}, "along [-301]": {"migration_barrier_eV": {"r²SCAN": 7.24, "PBEsol": 6.87, "RPBE": 6.46}}, "segregation_energy_eV_negative_if_bound": {"r²SCAN": -0.92, "PBEsol": -0.82, "RPBE": -0.78}, "easiest_top_over_the_lowest_state_in_the_perfect_crystal_eV": {"r²SCAN": 3.61, "PBEsol": 3.49, "RPBE": 3.27}, "easiest_direction_less_the_perfect_crystal_eV": {"r²SCAN": -1.88, "PBEsol": -1.72, "RPBE": -1.69}, "agreement": "The methods agree on the sign. In r²SCAN, PBEsol and RPBE the migration barrier is lower along the boundary. They span 0.19 eV, or 10% of the largest.", "with_the_segregation_energy_counted": {"about": "That difference plus the segregation energy is the change in the activation energy of the flux that this defect carries, while it's dilute and in equilibrium with the perfect crystal. A strongly bound one soon fills its sites, and then gains less. Another defect may carry more.", "easiest_direction_less_the_perfect_crystal_eV": {"r²SCAN": -2.79, "PBEsol": -2.54, "RPBE": -2.47}, "agreement": "The methods agree on the sign. In r²SCAN, PBEsol and RPBE that flux has a lower activation energy along the boundary. They span 0.32 eV, or 11% of the largest."}, "log10_rates": {"about": "The common logarithm of (kT/h) exp(−E/kT), per second, with that migration barrier as E. The prefactor is assumed, and entropies and correlation are left out, so it may be off by a few powers of ten. It's for a defect that is already there.", "at_100_C": {"easiest direction": {"r²SCAN": -48.2, "PBEsol": -45.3, "RPBE": -41.8, "spread": 6.4}, "perfect crystal": {"r²SCAN": -73.5, "PBEsol": -68.4, "RPBE": -64.6, "spread": 8.9}}, "at_400_C": {"easiest direction": {"r²SCAN": -20.7, "PBEsol": -19.1, "RPBE": -17.2, "spread": 3.5}, "perfect crystal": {"r²SCAN": -34.8, "PBEsol": -31.9, "RPBE": -29.8, "spread": 5.0}}}}, "structures": {"of": "the W vacancy, at the boundary, relaxed in r²SCAN", "cell_A": [[8.029, -6.1993, 0.0], [8.029, 6.1993, 0.0], [0.0, 0.0, 28.3494]], "boundary_at_z_A": 14.17, "symbols": "Si Si Si Si Si Si Si Si Si Si W W W W W Si Si Si Si Si Si Si Si Si Si Si Si Si Si Si Si Si Si Si Si Si Si Si Si Si Si Si Si Si Si Si Si Si Si Si Si Si Si Si Si Si Si Si Si Si Si Si Si Si Si Si Si Si Si Si Si Si Si Si Si Si Si Si Si Si Si Si Si Si Si Si Si Si Si Si Si Si Si Si Si Si Si Si Si Si Si Si Si Si Si Si Si Si Si Si Si Si Si Si Si Si Si Si Si Si Si Si Si Si Si Si Si Si Si Si Si Si Si Si Si Si Si Si Si Si Si Si Si Si Si W W W W W W W W W W W W W W W W W W W W W W W W W W W W W W W W W W W W W W W W W W W W W W W W W W W W W W W W W W W W W W W W", "lowest_form_A": [[0.0, 0.5, 0.0], [0.0, 4.56, 0.0], [3.21, 0.5, 0.0], [3.21, 4.56, 0.0], [6.42, 0.5, 0.0], [6.42, 4.56, 0.0], [9.64, 0.5, 0.0], [9.64, 4.56, 0.0], [12.85, 0.5, 0.0], [12.85, 4.56, 0.0], [1.61, 2.52, 0.0], [4.82, 2.52, 0.0], [8.03, 2.52, 0.0], [11.24, 2.52, 0.0], [14.45, 2.52, 0.0], [1.61, 4.18, 2.03], [0.0, 2.09, 2.03], [1.61, 5.8, 4.05], [1.61, 1.68, 4.07], [1.61, 3.31, 6.07], [0.0, 5.39, 6.09], [1.61, 0.82, 8.1], [0.0, 2.9, 8.12], [-0.0, 4.53, 10.12], [0.0, 0.4, 10.13], [1.54, 4.18, 12.16], [-0.0, 2.03, 12.15], [1.64, 5.7, 14.15], [1.61, 1.64, 14.17], [0.0, 2.03, 16.19], [1.61, 4.11, 16.18], [0.0, 0.41, 18.22], [0.0, 4.53, 18.22], [0.0, 2.9, 20.23], [1.61, 0.82, 20.26], [0.0, 5.4, 22.26], [1.61, 3.32, 22.28], [1.61, 1.69, 24.28], [1.61, 5.8, 24.3], [0.0, 2.09, 26.32], [1.61, 4.18, 26.32], [4.82, 4.18, 2.03], [3.21, 2.09, 2.03], [4.82, 5.8, 4.05], [4.82, 1.68, 4.07], [4.81, 3.31, 6.07], [3.21, 5.39, 6.09], [4.84, 0.81, 8.12], [3.22, 2.89, 8.12], [3.21, 4.52, 10.12], [3.22, 0.42, 10.12], [4.83, 4.09, 12.16], [3.2, 2.07, 12.14], [4.81, 5.72, 14.18], [4.82, 1.66, 14.18], [3.21, 2.03, 16.2], [4.82, 4.12, 16.2], [3.21, 0.41, 18.22], [3.21, 4.53, 18.23], [3.21, 2.9, 20.23], [4.82, 0.82, 20.25], [3.21, 5.4, 22.26], [4.82, 3.32, 22.28], [4.82, 1.69, 24.28], [4.82, 5.8, 24.3], [3.21, 2.09, 26.32], [4.82, 4.18, 26.32], [8.03, 4.17, 2.03], [6.42, 2.09, 2.03], [8.03, 5.8, 4.06], [8.03, 1.68, 4.07], [8.03, 3.31, 6.07], [6.42, 5.39, 6.09], [8.03, 0.82, 8.1], [6.42, 2.89, 8.11], [6.41, 4.52, 10.12], [6.48, 0.4, 10.2], [8.03, 4.14, 12.14], [6.53, 1.96, 12.18], [8.03, 5.74, 14.17], [8.03, 1.72, 14.14], [6.42, 2.05, 16.18], [8.03, 4.13, 16.2], [6.42, 0.41, 18.21], [6.42, 4.53, 18.24], [6.42, 2.9, 20.23], [8.03, 0.82, 20.25], [6.42, 5.39, 22.26], [8.03, 3.31, 22.28], [8.03, 1.69, 24.28], [8.03, 5.8, 24.3], [6.42, 2.09, 26.32], [8.03, 4.18, 26.32], [11.24, 4.18, 2.03], [9.64, 2.09, 2.03], [11.24, 5.8, 4.05], [11.24, 1.68, 4.07], [11.24, 3.31, 6.07], [9.64, 5.39, 6.09], [11.22, 0.81, 8.12], [9.64, 2.89, 8.11], [9.64, 4.52, 10.12], [9.58, 0.4, 10.2], [11.22, 4.09, 12.16], [9.52, 1.96, 12.18], [11.25, 5.72, 14.18], [11.24, 1.66, 14.18], [9.64, 2.05, 16.18], [11.24, 4.12, 16.2], [9.64, 0.41, 18.21], [9.64, 4.53, 18.24], [9.63, 2.9, 20.23], [11.24, 0.82, 20.25], [9.64, 5.39, 22.26], [11.24, 3.32, 22.28], [11.24, 1.69, 24.28], [11.24, 5.8, 24.3], [9.64, 2.09, 26.32], [11.24, 4.18, 26.32], [14.45, 4.17, 2.03], [12.85, 2.09, 2.03], [14.45, 5.8, 4.05], [14.45, 1.68, 4.07], [14.45, 3.31, 6.07], [12.85, 5.39, 6.09], [14.45, 0.82, 8.1], [12.84, 2.89, 8.12], [12.84, 4.52, 10.12], [12.84, 0.42, 10.12], [14.52, 4.18, 12.15], [12.86, 2.07, 12.14], [14.42, 5.7, 14.15], [14.44, 1.64, 14.17], [12.84, 2.03, 16.2], [14.45, 4.11, 16.18], [12.85, 0.41, 18.22], [12.84, 4.53, 18.23], [12.85, 2.9, 20.23], [14.45, 0.82, 20.26], [12.85, 5.4, 22.26], [14.45, 3.32, 22.28], [14.45, 1.69, 24.28], [14.45, 5.8, 24.3], [12.85, 2.09, 26.32], [14.45, 4.18, 26.32], [1.6, 0.03, 2.05], [0.0, 3.75, 4.06], [0.0, 1.25, 6.09], [1.6, 4.96, 8.11], [1.6, 2.47, 10.13], [0.0, 3.66, 14.17], [0.0, 6.2, 16.07], [1.6, 2.47, 18.22], [1.6, 4.96, 20.24], [0.0, 1.25, 22.27], [0.0, 3.75, 24.29], [1.6, 0.03, 26.3], [4.82, 0.03, 2.04], [3.21, 3.75, 4.06], [3.21, 1.25, 6.08], [4.82, 4.96, 8.1], [4.81, 2.47, 10.12], [3.18, 6.18, 12.16], [3.22, 3.68, 14.18], [3.21, 6.18, 16.23], [4.82, 2.46, 18.22], [4.82, 4.96, 20.25], [3.21, 1.25, 22.27], [3.21, 3.75, 24.29], [4.82, 0.03, 26.3], [8.03, 0.03, 2.04], [6.42, 3.74, 4.06], [6.42, 1.25, 6.08], [8.03, 4.95, 8.11], [8.03, 2.47, 10.12], [6.4, 6.18, 12.13], [6.43, 3.72, 14.18], [6.42, 6.18, 16.21], [8.03, 2.46, 18.21], [8.03, 4.96, 20.24], [6.42, 1.25, 22.27], [6.42, 3.75, 24.29], [8.03, 0.03, 26.3], [11.24, 0.03, 2.04], [9.64, 3.75, 4.06], [9.64, 1.25, 6.08], [11.24, 4.96, 8.1], [11.25, 2.47, 10.12], [9.66, 6.18, 12.13], [9.63, 3.72, 14.18], [9.64, 6.18, 16.21], [11.24, 2.46, 18.22], [11.24, 4.96, 20.25], [9.63, 1.25, 22.27], [9.64, 3.75, 24.29], [11.24, 0.03, 26.3], [14.45, 0.03, 2.05], [12.85, 3.75, 4.06], [12.85, 1.25, 6.08], [14.46, 4.96, 8.11], [14.46, 2.47, 10.13], [12.88, 6.18, 12.16], [12.84, 3.68, 14.18], [12.85, 6.18, 16.23], [14.46, 2.47, 18.22], [14.46, 4.96, 20.24], [12.85, 1.25, 22.27], [12.85, 3.75, 24.29], [14.45, 0.03, 26.3]], "top_of_the_easiest_route_A": [[0.0, 0.5, 0.0], [0.0, 4.56, 0.0], [3.21, 0.5, 0.0], [3.21, 4.56, 0.0], [6.42, 0.5, 0.0], [6.42, 4.56, 0.0], [9.64, 0.5, 0.0], [9.64, 4.56, 0.0], [12.85, 0.5, 0.0], [12.85, 4.56, 0.0], [1.61, 2.52, 0.0], [4.82, 2.52, 0.0], [8.03, 2.52, 0.0], [11.24, 2.52, 0.0], [14.45, 2.52, 0.0], [1.64, 4.18, 2.02], [0.03, 2.1, 2.03], [1.65, 5.81, 4.04], [1.64, 1.7, 4.06], [1.64, 3.33, 6.06], [0.05, 5.41, 6.06], [1.65, 0.82, 8.12], [0.05, 2.91, 8.12], [0.07, 4.51, 10.07], [0.02, 0.42, 10.14], [1.61, 4.07, 12.2], [-0.0, 2.06, 12.18], [1.62, 5.69, 14.19], [1.59, 1.61, 14.19], [-0.04, 2.0, 16.21], [1.58, 4.09, 16.21], [-0.05, 0.39, 18.24], [-0.04, 4.51, 18.24], [-0.04, 2.88, 20.25], [1.56, 0.8, 20.27], [-0.04, 5.38, 22.27], [1.56, 3.3, 22.29], [1.57, 1.68, 24.29], [1.57, 5.79, 24.3], [-0.04, 2.09, 26.32], [1.57, 4.17, 26.32], [4.86, 4.18, 2.02], [3.24, 2.1, 2.03], [4.86, 5.81, 4.05], [4.86, 1.7, 4.06], [4.85, 3.33, 6.06], [3.26, 5.4, 6.08], [4.81, 0.86, 8.04], [3.24, 2.91, 8.11], [3.24, 4.53, 10.13], [3.27, 0.41, 10.21], [4.88, 4.05, 12.16], [3.38, 1.95, 12.19], [4.79, 5.71, 14.18], [4.84, 1.68, 14.19], [3.16, 2.01, 16.21], [4.78, 4.1, 16.22], [3.16, 0.39, 18.24], [3.17, 4.5, 18.25], [3.17, 2.88, 20.25], [4.78, 0.8, 20.26], [3.17, 5.38, 22.27], [4.78, 3.3, 22.29], [4.78, 1.68, 24.29], [4.78, 5.79, 24.3], [3.18, 2.09, 26.32], [4.78, 4.17, 26.32], [8.07, 4.18, 2.03], [6.46, 2.1, 2.03], [8.07, 5.81, 4.05], [8.07, 1.7, 4.06], [8.07, 3.33, 6.06], [6.46, 5.4, 6.09], [8.11, 0.85, 8.04], [6.45, 2.92, 8.09], [6.44, 4.5, 10.14], [6.46, 0.56, 9.82], [7.95, 4.06, 12.17], [6.35, -0.53, 14.26], [8.0, 5.7, 14.19], [7.88, 1.63, 14.04], [6.39, 2.02, 16.2], [7.98, 4.09, 16.22], [6.38, 0.39, 18.22], [6.38, 4.5, 18.25], [6.38, 2.88, 20.25], [7.98, 0.8, 20.26], [6.38, 5.38, 22.27], [7.99, 3.3, 22.29], [7.99, 1.68, 24.29], [7.99, 5.79, 24.3], [6.39, 2.09, 26.32], [7.99, 4.17, 26.32], [11.28, 4.18, 2.02], [9.67, 2.1, 2.03], [11.28, 5.81, 4.05], [11.29, 1.7, 4.06], [11.29, 3.34, 6.07], [9.68, 5.4, 6.1], [11.31, 0.85, 8.06], [9.67, 2.92, 8.11], [9.66, 4.55, 10.14], [9.77, 0.47, 10.02], [11.26, 4.17, 12.21], [9.69, 2.13, 12.15], [11.14, 5.67, 14.22], [11.2, 1.6, 14.2], [9.58, 2.0, 16.19], [11.18, 4.08, 16.22], [9.6, 0.38, 18.22], [9.59, 4.5, 18.25], [9.59, 2.88, 20.25], [11.2, 0.8, 20.26], [9.59, 5.38, 22.27], [11.2, 3.3, 22.29], [11.2, 1.68, 24.29], [11.2, 5.79, 24.3], [9.6, 2.09, 26.32], [11.2, 4.17, 26.32], [14.49, 4.18, 2.02], [12.88, 2.1, 2.03], [14.49, 5.81, 4.04], [14.5, 1.7, 4.06], [14.5, 3.32, 6.06], [12.89, 5.41, 6.07], [14.49, 0.84, 8.11], [12.9, 2.94, 8.13], [12.96, 4.64, 10.17], [12.88, 0.42, 10.13], [14.43, 4.26, 12.25], [12.88, 2.08, 12.18], [0.2, 6.37, 11.83], [14.42, 1.61, 14.19], [12.8, 2.0, 16.21], [14.4, 4.07, 16.21], [12.81, 0.39, 18.24], [12.79, 4.5, 18.24], [12.8, 2.88, 20.25], [14.41, 0.8, 20.27], [12.8, 5.38, 22.27], [14.41, 3.3, 22.29], [14.41, 1.68, 24.29], [14.41, 5.79, 24.3], [12.81, 2.09, 26.32], [14.42, 4.17, 26.32], [1.67, 0.04, 2.04], [0.04, 3.76, 4.05], [0.04, 1.26, 6.09], [1.66, 4.98, 8.08], [1.62, 2.47, 10.14], [-0.02, 3.63, 14.21], [-0.04, 6.16, 16.13], [1.56, 2.45, 18.24], [1.56, 4.94, 20.26], [-0.04, 1.24, 22.28], [-0.04, 3.74, 24.3], [1.54, 0.02, 26.31], [4.88, 0.04, 2.04], [3.25, 3.76, 4.05], [3.24, 1.26, 6.06], [4.85, 4.98, 8.09], [4.8, 2.51, 10.05], [3.18, 6.18, 12.14], [3.19, 3.68, 14.2], [3.17, 6.15, 16.26], [4.78, 2.44, 18.24], [4.78, 4.94, 20.26], [3.17, 1.24, 22.28], [3.17, 3.74, 24.3], [4.75, 0.02, 26.31], [8.09, 0.04, 2.04], [6.46, 3.76, 4.05], [6.47, 1.27, 6.06], [8.06, 4.96, 8.1], [8.09, 2.46, 10.09], [6.42, 6.19, 12.12], [6.39, 3.71, 14.21], [6.38, 6.16, 16.23], [7.98, 2.43, 18.23], [7.98, 4.94, 20.26], [6.38, 1.24, 22.28], [6.38, 3.74, 24.3], [7.96, 0.02, 26.31], [11.31, 0.04, 2.04], [9.68, 3.76, 4.05], [9.69, 1.27, 6.06], [11.29, 4.98, 8.13], [11.3, 2.52, 10.15], [9.62, 6.16, 12.18], [9.58, 3.66, 14.2], [9.59, 6.15, 16.26], [11.19, 2.44, 18.24], [11.2, 4.94, 20.26], [9.59, 1.24, 22.28], [9.6, 3.74, 24.3], [11.18, 0.02, 26.31], [14.52, 0.04, 2.04], [12.89, 3.76, 4.05], [12.89, 1.27, 6.08], [14.5, 4.99, 8.08], [14.48, 2.52, 10.15], [13.85, 6.78, 12.09], [12.79, 3.62, 14.23], [12.77, 6.16, 16.18], [14.41, 2.46, 18.25], [14.41, 4.94, 20.25], [12.8, 1.24, 22.28], [12.81, 3.74, 24.3], [14.39, 0.02, 26.31]]}, "run_times": ["search for forms and paths on the learned potential PET-MAD, 2 runs (209 atoms): 980 to 18,208 s each on 16 vCPUs (AMD EPYC).", "r²SCAN relaxations of forms, paths and saddles in the DFT code, 63 runs (80 to 209 atoms): 129 to 11,257 s each on 8 vCPUs (AMD EPYC, AMD EPYC 9755, Intel Xeon, Intel Xeon 6975P-C).", "search for forms and paths on the learned potential PET-MAD, 22 runs (80 to 209 atoms): 4 to 3,768 s each on 8 vCPUs (AMD EPYC, Intel Xeon).", "r²SCAN relaxations of forms, paths and saddles in the DFT code, 3 runs (209 atoms): 2,905 to 5,553 s each on 32 vCPUs (Intel Xeon, Intel Xeon 6975P-C).", "r²SCAN single point, with a search for lower electronic states, in the DFT code, 21 runs (209 to 432 atoms): 28 to 53 s each on one H100.", "PBEsol stresses of the perfect crystal, for its lattice, in the DFT code (3 atoms): 22 s on 16 vCPUs (AMD EPYC).", "PBEsol single point, with a search for lower electronic states, in the DFT code, 6 runs (209 to 432 atoms): 20 to 39 s each on one H100.", "RPBE stresses of the perfect crystal, for its lattice, in the DFT code (3 atoms): 25 s on 16 vCPUs (AMD EPYC).", "RPBE single point, with a search for lower electronic states, in the DFT code, 6 runs (209 to 432 atoms): 22 to 31 s each on one H100.", "r²SCAN single point, with a search for lower electronic states, in the DFT code (210 atoms): 636 s on 16 vCPUs (AMD EPYC).", "PBEsol single point, with a search for lower electronic states, in the DFT code (210 atoms): 320 s on 16 vCPUs (AMD EPYC).", "RPBE single point, with a search for lower electronic states, in the DFT code (210 atoms): 329 s on 16 vCPUs (AMD EPYC).", "r²SCAN single point, with a search for lower electronic states, in the DFT code, 11 runs (80 to 81 atoms): 178 to 277 s each on 8 vCPUs (AMD EPYC).", "PBEsol single point, with a search for lower electronic states, in the DFT code, 4 runs (80 to 81 atoms): 87 to 195 s each on 8 vCPUs (AMD EPYC, Intel Xeon).", "RPBE single point, with a search for lower electronic states, in the DFT code, 4 runs (80 to 81 atoms): 119 to 205 s each on 8 vCPUs (AMD EPYC, Intel Xeon).", "r²SCAN relaxation (80 atoms): 33 s on 8 vCPUs (AMD EPYC).", "r²SCAN relaxation (431 atoms): 22 s on one H100."]}